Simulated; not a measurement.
{"formula": "Ag2Zr3OF12", "space_group": "R-3m", "property": "elastic stiffness", "method": {"name": "r²SCAN, from the stresses under strains of about 1% with the atoms relaxed, at 0 K", "program": "dft", "known_error": "In our tests of r²SCAN on semiconductors and insulators without moments, the bulk modulus was typically 6% from the measured one (167 crystals), and the shear modulus 4%, mostly too high (57)."}, "notes": ["The constants are the independent ones, in Voigt's notation, with x along a and y in the plane of a and b.", "The first three moduli are a polycrystal's, as Hill's means of Reuss's and Voigt's bounds, and they give the sound speeds and the Debye temperature. The hydrostatic bulk modulus is a single crystal's, in the limit of zero pressure. The minimum conductivity is Cahill's estimate of what vibrations alone would carry in the same solid fully disordered, at high temperature, and isn't the crystal's.", "An elastically stable crystal can still have unstable vibrations.", "The remaining notes are on the crystal's structure and ground state.", "r²SCAN puts Cu's and Ag's filled d levels too high, so such a compound's gap is typically 1 to 2 eV too narrow, and can close."], "structure": {"cell": {"a": 7.655, "c": 26.946}, "sites": [["Ag", "3a", 0, 0, 0], ["Ag", "3b", 0, 0, 0.5], ["Ag", "6c", 0, 0, 0.1328], ["Zr", "18h", 0.1515, 0.8485, 0.2665], ["O", "6c", 0, 0, 0.2831], ["F", "18f", 0.3466, 0, 0], ["F", "18h", 0.1119, 0.8881, 0.5868], ["F", "18h", 0.1425, 0.8575, 0.1931], ["F", "18h", 0.1605, 0.8395, 0.9179]], "relaxed_in": "r²SCAN", "starting_structure": "a guess, made by putting other elements into another crystal's structure, and relaxing or resizing it with learned potentials"}, "values": {"bulk_modulus_GPa": 82.3, "shear_modulus_GPa": 37.2, "young_modulus_GPa": 97.0, "poisson_ratio": 0.3, "elastically_stable": true, "elastic_constants_GPa": {"C11": 191, "C12": 85.8, "C13": 45.0, "C33": 86.3, "C44": 25.3, "C14": -3.2}, "density_g_per_cm3": 5.34, "hydrostatic_bulk_modulus_GPa": 73.6, "bulk_modulus_bounds_GPa": [73.6, 91.0], "shear_modulus_bounds_GPa": [34.3, 40.1], "universal_anisotropy_index": 1.1, "bulk_over_shear_modulus": 2.21, "young_moduli_along_x_y_z_GPa": [143, 143, 71.7], "linear_compressibilities_along_x_y_z_per_TPa": [2.08, 2.08, 9.41], "longitudinal_sound_speed_km_per_s": 4.97, "transverse_sound_speed_km_per_s": 2.64, "mean_sound_speed_km_per_s": 2.95, "debye_temperature_K": 377, "minimum_lattice_thermal_conductivity_W_per_m_K": 1.0}, "ground_state": {"method": "r²SCAN", "program": "dft", "energy_above_hull_meV_per_atom": 0, "magnetic_order": "none"}, "run_times": {"this_property": ["r²SCAN relaxation in a fixed cell for the elastic constants, 5 runs (36 atoms, 50 k-points): from 21 s (1 step) to 75 s (5 steps) on 16 vCPUs (Intel Xeon), summing to 3.9 min."]}}